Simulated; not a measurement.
{"formula": "La6CrO12", "space_group": "R-3", "property": "effective masses", "method": {"name": "r²SCAN without spin–orbit coupling or phonons, as the bare bands' conductivity masses, averaged over each edge's carriers at 300 K", "program": "The DFT code and BoltzTraP2 26.3.1"}, "notes": ["A carrier's mass is the harmonic mean over directions.", "The distance to the next band is the least at one k-point, among the states within 0.1 eV of the edge.", "Coordinates of k are in the reciprocal axes of the conventional cell.", "The remaining notes are on the crystal's structure and ground state.", "The gap in r²SCAN is typically 20 to 30% too narrow, by our tests."], "caution": "Some of these results are doubtful; see the notes after them.", "structure": {"cell": {"a": 10.205, "c": 9.884}, "sites": [["La", "18f", 0.0509, 0.2584, 0.65], ["Cr", "3a", 0, 0, 0], ["O", "18f", 0.0393, 0.2289, 0.4057], ["O", "18f", 0.0405, 0.1695, 0.8962]], "relaxed_in": "r²SCAN", "starting_structure": "a guess, made by putting other elements into a known structure and scaling its cell"}, "values": {"electron_mass_mₑ": 16, "electron_masses_by_direction_mₑ": {"in the ab plane": 18, "along c": 12}, "electron_density_of_states_mass_mₑ": 18, "effective_density_of_conduction_states_at_300_K_per_cm3": 1.9e+21, "conduction_bottom_at": "zone-boundary point k = (0.5, 0.5, 0)", "distance_to_the_next_conduction_band_eV": 0.0, "hole_mass_mₑ": 5.1, "hole_masses_by_direction_mₑ": {"in the ab plane": 4.7, "along c": 6.1}, "hole_density_of_states_mass_mₑ": 10, "effective_density_of_valence_states_at_300_K_per_cm3": 8.1e+20, "valence_top_at": "zone-boundary point k = (0.5, 0.5, 0)", "distance_to_the_next_valence_band_eV": 0.01}, "ground_state": {"method": "r²SCAN", "program": "dft", "energy_above_hull_meV_per_atom": 136, "magnetic_order": "none"}, "notes_on_the_results": {"notes": ["The gap of these bands, 1.15 eV, is well under HSE06's with spin–orbit coupling, 2.04, so their edges may be other states than the real ones, or have other shapes."], "on_the_method": {"known_error": "We have no test on bands as narrow as its electrons' and holes', whose masses depend strongly on the functional, and whose real carriers often hop as small polarons."}}, "run_times": {"this_property": ["r²SCAN single point with band energies, 5 runs (19 atoms, 54 k-points): from 9 s (bands at 32 k-points) to 33 s (bands at 320 k-points) on 16 vCPUs (AMD EPYC), summing to 1.9 min.", "BoltzTraP2, band interpolation and Boltzmann transport (19 atoms, 11 bands, 495 irreducible k-points): 9 s on 4 vCPUs (AMD EPYC).", "Together these used 31 vCPU-minutes."]}}